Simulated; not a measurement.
{"formula": "Nb4MoS8", "space_group": "P6_3/mmc", "property": "altermagnetism and spin splitting", "method": {"name": "r²SCAN", "program": "dft", "known_error": "Its classing of a given order agreed with a second analysis for all 137 antiferromagnets in our tests, so it is as sure as the calculated order and structure."}, "notes": ["These values belong to the calculated collinear order, which may well not be the real one, and another order would have others.", "The remaining notes are on the crystal's structure and ground state.", "r²SCAN can give a metal moments that are too large, or that the real one lacks, and can choose the wrong order."], "structure": {"cell": {"a": 6.693, "c": 12.328}, "sites": [["Nb", "2b", 0, 0, 0.25], ["Nb", "6h", 0.4937, 0.9874, 0.25], ["Mo", "2a", 0, 0, 0], ["S", "4f", "1/3", "2/3", 0.1204], ["S", "12k", 0.1672, 0.3344, 0.6236]], "relaxed_in": "r²SCAN", "starting_structure": "a guess, made by putting other elements into another crystal's structure, and relaxing or resizing it with learned potentials"}, "values": {"is_altermagnet": false, "largest_spin_moment_within_a_sphere_μB": 1.49, "best_other_order_less_best_altermagnet_meV_per_magnetic_atom": -40}, "ground_state": {"method": "r²SCAN", "program": "dft", "energy_above_hull_meV_per_atom": 9, "magnetic_order": "antiferromagnetic"}, "notes_on_the_results": {"notes": ["In the calculated order, spins are parallel out to 6.16 Å, and opposed in 2/3 of the Mo–Mo pairs at 6.69 Å and in 2/3 at 9.10 Å. The real crystal's pattern can be another.", "It isn't an altermagnet, since a translation takes one spin's atoms to the other's, which makes the two spins' bands the same at every k-point. Of the orders that were searched, the best altermagnet lies 40 meV per Mo higher. That compares the best order of each sort on the structure and k-points of the search's rougher runs, and so leaves out what each gains by relaxing."]}}